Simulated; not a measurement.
{"formula": "Li2SiSeS2", "space_group": "Cmc2_1", "property": "orbital make-up of the electronic states", "method": {"name": "r²SCAN, with Löwdin's projections of the states", "program": "our DFT code", "known_error": "In our tests on 61 crystals, our DFT code and VASP agreed within 0.05 eV on a centre and 1 point on a share nine times in ten, but another choice of orbitals often changes a share by 10 to 60% of itself, and typically moves a centre by 0.1 eV, or by 0.3 for an early metal's d and 0.7 for a metal's p."}, "notes": ["Our DFT code projects the states on free atoms' orbitals, made orthogonal by Löwdin's method, and our own script averages over energy, so counts and shares are approximate.", "A shell's centre is the mean energy of the middle 80% of its filled states, over all its element's atoms, and its marks are the means around their 10% and 90% points. Its count includes its share of the bonds, so a formally empty shell has one too.", "Energies are from the valence-band top, and states are counted down to −17 eV. A shell may have gaps between its marks, so its centre is a mean and needn't be a level. Weight in a distant band can pull a mark far out, and the centre too.", "The shares of the highest filled and the lowest empty state are means over any states that are degenerate with them. Those within 0.3 eV can differ, since a flatter band nearby can outweigh that state.", "These states are calculated without spin–orbit coupling, which would split Se 4p.", "The remaining notes are on the crystal's structure and ground state.", "The gap in r²SCAN is typically 20 to 30% too narrow, by our tests."], "caution": "Some of these results are doubtful; see the notes after them.", "values": {"filled_shells": {"Si 3p": {"electrons_per_atom": 2.2, "centre_eV": null, "lower_mark_eV": null, "upper_mark_eV": -2.4}, "Se 4p": {"electrons_per_atom": 4.6, "centre_eV": -2.06, "lower_mark_eV": -5.2, "upper_mark_eV": -0.3}, "S 3p": {"electrons_per_atom": 5.0, "centre_eV": -1.57, "lower_mark_eV": -4.1, "upper_mark_eV": -0.3}}, "shares_within_0.3_eV_of_the_valence_band_top_percent": {"S 3p": 65, "Se 4p": 32, "the rest": 2}, "shares_within_0.3_eV_of_the_conduction_band_bottom_percent": {"Si 3p": 21, "Se 4p": 18, "S 3p": 16, "the rest": 45}, "shares_of_the_highest_filled_state_percent": {"S 3p": 68, "Se 4p": 30, "the rest": 2}, "shares_of_the_lowest_empty_state_percent": {"Si 3p": 19, "Se 4p": 17, "S 3p": 16, "the rest": 48}}, "structure": {"cell": {"a": 11.612, "b": 6.856, "c": 6.245}, "sites": [["Li", "8b", 0.1727, 0.1474, 0], ["Si", "4a", 0, 0.3279, 0.4669], ["Se", "4a", 0, 0.351, 0.8454], ["S", "8b", 0.1525, 0.1887, 0.3824]], "relaxed_in": "r²SCAN", "starting_structure": "a guess, made by putting other elements into another crystal's structure, and relaxing or resizing it with learned potentials"}, "ground_state": {"method": "r²SCAN", "program": "our DFT code", "energy_above_hull_meV_per_atom": 1, "magnetic_order": "none"}, "notes_on_the_results": {"notes": ["Part of Si 3p lies far down, among the s bands, which pull its lower mark down to −12.1 eV, and can pull its centre too, which comes out at −5.75 eV, so neither is given as a value.", "The rest of the states lies in shells that aren't named, such as most elements' outer s, or in no orbital, as between the atoms. At the conduction-band bottom it is so large that the named shells are a poor description. Most metals' empty p shells aren't projected on, so their neighbours' counts and shares take in part of that weight."]}, "run_times": {"this_property": ["Our DFT code, r²SCAN single point with density of states (12 atoms, 100 k-points, 900-point k-mesh for the density of states): 17 s on 16 vCPUs (AMD EPYC)."]}}